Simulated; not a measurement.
{"series": "On HfF₄(100), one Hf atom takes one N₂H₄ after another", "what_changes": "their number", "about": "These values are gathered from the members' own records, and the series may have further members that aren't given here. A pair of members is compared in the methods that have both. The methods disagree on it if two put it in opposite orders, each by more than any stated margin, and it's otherwise too close to tell if one is within that margin. Signs are counted likewise. A percentage is null where the mean size is within the margin. Agreement between methods doesn't show that they're right.", "quantities": [{"quantity": "the energy to take up the last ligand, in eV", "methods_and_checks": ["A model of a step in thermal atomic layer etching. Materials and reagents are varied systematically, so this pair needn't be a known or workable etch. Each value is the energy of its equation's right side less the left, so a large positive one is a very unfavourable step. What isn't in square brackets is a gas. Each gas is the one written molecule, though some would condense or form dimers, as those of Al and Ga do strongly. Plane-wave PAW DFT, with no zero-point terms. Learned potentials proposed the structures, r²SCAN+rVV10 converged them, and any other method is a single point on those. RPBE has no dispersion term, so can put a state that dispersion binds, as it does a large adsorbed molecule, far too high. This sort of step hasn't been checked against measurements on surfaces. With two or more ligands on the atom, one search alone can miss a far lower form. "], "members": [{"member": "1", "note": "[surface] + N₂H₄ → [Hf with 1 N₂H₄].", "r²SCAN+rVV10": -2.09, "HSE06-D3(BJ)": -1.82, "rev-vdW-DF2": -1.77, "RPBE": -0.68, "ωB97M-V": -2.06}, {"member": "2", "note": "[Hf with 1 N₂H₄] + N₂H₄ → [Hf with 2 N₂H₄].", "r²SCAN+rVV10": -1.6, "HSE06-D3(BJ)": -1.38, "rev-vdW-DF2": -1.34, "RPBE": -0.38, "ωB97M-V": -1.59}], "agreement": {"margin": 0.03, "all methods but RPBE": {"on_each_member's_sign": {"agree": 2, "disagree": 0}, "on_each_pair's_order": {"agree": 1, "disagree": 0}}, "all methods": {"on_each_member's_sign": {"agree": 2, "disagree": 0}, "on_each_pair's_order": {"agree": 1, "disagree": 0}}, "HSE06-D3(BJ) against r²SCAN+rVV10": {"on_each_member's_sign": {"agree": 2, "disagree": 0}, "on_each_pair's_order": {"agree": 1, "disagree": 0}, "mean_difference": 0.245, "mean_absolute_difference_as_percent_of_the_mean_size": 13.3, "mean_absolute_difference_in_changes_between_members_as_percent_of_their_mean_size": 10.2}, "rev-vdW-DF2 against r²SCAN+rVV10": {"on_each_member's_sign": {"agree": 2, "disagree": 0}, "on_each_pair's_order": {"agree": 1, "disagree": 0}, "mean_difference": 0.29, "mean_absolute_difference_as_percent_of_the_mean_size": 15.7, "mean_absolute_difference_in_changes_between_members_as_percent_of_their_mean_size": 12.2}, "ωB97M-V against r²SCAN+rVV10": {"on_each_member's_sign": {"agree": 2, "disagree": 0}, "on_each_pair's_order": {"agree": 1, "disagree": 0}, "mean_difference": 0.02, "mean_absolute_difference_as_percent_of_the_mean_size": 1.1, "mean_absolute_difference_in_changes_between_members_as_percent_of_their_mean_size": 4.1}, "RPBE against r²SCAN+rVV10": {"on_each_member's_sign": {"agree": 2, "disagree": 0}, "on_each_pair's_order": {"agree": 1, "disagree": 0}, "mean_difference": 1.31, "mean_absolute_difference_as_percent_of_the_mean_size": 71.3, "mean_absolute_difference_in_changes_between_members_as_percent_of_their_mean_size": 38.8}}}, {"quantity": "the energy for the atom to leave with its ligands, in eV", "methods_and_checks": ["A model of a step in thermal atomic layer etching. Materials and reagents are varied systematically, so this pair needn't be a known or workable etch. Each value is the energy of its equation's right side less the left, so a large positive one is a very unfavourable step. What isn't in square brackets is a gas. Each gas is the one written molecule, though some would condense or form dimers, as those of Al and Ga do strongly. Plane-wave PAW DFT, with no zero-point terms. Learned potentials proposed the structures, r²SCAN+rVV10 converged them, and any other method is a single point on those. RPBE has no dispersion term, so can put a state that dispersion binds, as it does a large adsorbed molecule, far too high. This sort of step hasn't been checked against measurements on surfaces. With two or more ligands on the atom, one search alone can miss a far lower form. "], "members": [{"member": "1", "note": "[Hf with 1 N₂H₄] → [vacancy] + HfF₄(N₂H₄).", "r²SCAN+rVV10": 4.57, "HSE06-D3(BJ)": 4.02, "rev-vdW-DF2": 3.46, "RPBE": 0.81, "ωB97M-V": 4.63}, {"member": "2", "note": "[Hf with 2 N₂H₄] → [vacancy] + HfF₄(N₂H₄)₂.", "r²SCAN+rVV10": 4.97, "HSE06-D3(BJ)": 4.27, "rev-vdW-DF2": 3.73, "RPBE": 0.54, "ωB97M-V": 5.03}], "agreement": {"margin": 0.03, "all methods but RPBE": {"on_each_member's_sign": {"agree": 2, "disagree": 0}, "on_each_pair's_order": {"agree": 1, "disagree": 0}}, "all methods": {"on_each_member's_sign": {"agree": 2, "disagree": 0}, "on_each_pair's_order": {"agree": 0, "disagree": 1}}, "HSE06-D3(BJ) against r²SCAN+rVV10": {"on_each_member's_sign": {"agree": 2, "disagree": 0}, "on_each_pair's_order": {"agree": 1, "disagree": 0}, "mean_difference": -0.625, "mean_absolute_difference_as_percent_of_the_mean_size": 13.1, "mean_absolute_difference_in_changes_between_members_as_percent_of_their_mean_size": 37.5}, "rev-vdW-DF2 against r²SCAN+rVV10": {"on_each_member's_sign": {"agree": 2, "disagree": 0}, "on_each_pair's_order": {"agree": 1, "disagree": 0}, "mean_difference": -1.18, "mean_absolute_difference_as_percent_of_the_mean_size": 24.6, "mean_absolute_difference_in_changes_between_members_as_percent_of_their_mean_size": 32.5}, "ωB97M-V against r²SCAN+rVV10": {"on_each_member's_sign": {"agree": 2, "disagree": 0}, "on_each_pair's_order": {"agree": 1, "disagree": 0}, "mean_difference": 0.06, "mean_absolute_difference_as_percent_of_the_mean_size": 1.3, "mean_absolute_difference_in_changes_between_members_as_percent_of_their_mean_size": 0.0}, "RPBE against r²SCAN+rVV10": {"on_each_member's_sign": {"agree": 2, "disagree": 0}, "on_each_pair's_order": {"agree": 0, "disagree": 1}, "mean_difference": -4.09, "mean_absolute_difference_as_percent_of_the_mean_size": 85.8, "mean_absolute_difference_in_changes_between_members_as_percent_of_their_mean_size": 167.5}}}, {"quantity": "the energy of the whole removal from this site, in eV", "methods_and_checks": ["A model of a step in thermal atomic layer etching. Materials and reagents are varied systematically, so this pair needn't be a known or workable etch. Each value is the energy of its equation's right side less the left, so a large positive one is a very unfavourable step. What isn't in square brackets is a gas. Each gas is the one written molecule, though some would condense or form dimers, as those of Al and Ga do strongly. Plane-wave PAW DFT, with no zero-point terms. Learned potentials proposed the structures, r²SCAN+rVV10 converged them, and any other method is a single point on those. RPBE has no dispersion term, so can put a state that dispersion binds, as it does a large adsorbed molecule, far too high. This sort of step hasn't been checked against measurements on surfaces. With two or more ligands on the atom, one search alone can miss a far lower form. "], "members": [{"member": "1", "note": "[surface] + N₂H₄ → [vacancy] + HfF₄(N₂H₄).", "r²SCAN+rVV10": 2.48, "HSE06-D3(BJ)": 2.19, "rev-vdW-DF2": 1.69, "RPBE": 0.13, "ωB97M-V": 2.57}, {"member": "2", "note": "[surface] + 2 N₂H₄ → [vacancy] + HfF₄(N₂H₄)₂.", "r²SCAN+rVV10": 1.28, "HSE06-D3(BJ)": 1.07, "rev-vdW-DF2": 0.62, "RPBE": -0.52, "ωB97M-V": 1.38}], "agreement": {"margin": 0.03, "all methods but RPBE": {"on_each_member's_sign": {"agree": 2, "disagree": 0}, "on_each_pair's_order": {"agree": 1, "disagree": 0}}, "all methods": {"on_each_member's_sign": {"agree": 1, "disagree": 1}, "on_each_pair's_order": {"agree": 1, "disagree": 0}}, "HSE06-D3(BJ) against r²SCAN+rVV10": {"on_each_member's_sign": {"agree": 2, "disagree": 0}, "on_each_pair's_order": {"agree": 1, "disagree": 0}, "mean_difference": -0.25, "mean_absolute_difference_as_percent_of_the_mean_size": 13.3, "mean_absolute_difference_in_changes_between_members_as_percent_of_their_mean_size": 6.7}, "rev-vdW-DF2 against r²SCAN+rVV10": {"on_each_member's_sign": {"agree": 2, "disagree": 0}, "on_each_pair's_order": {"agree": 1, "disagree": 0}, "mean_difference": -0.725, "mean_absolute_difference_as_percent_of_the_mean_size": 38.6, "mean_absolute_difference_in_changes_between_members_as_percent_of_their_mean_size": 10.8}, "ωB97M-V against r²SCAN+rVV10": {"on_each_member's_sign": {"agree": 2, "disagree": 0}, "on_each_pair's_order": {"agree": 1, "disagree": 0}, "mean_difference": 0.095, "mean_absolute_difference_as_percent_of_the_mean_size": 5.1, "mean_absolute_difference_in_changes_between_members_as_percent_of_their_mean_size": 0.8}, "RPBE against r²SCAN+rVV10": {"on_each_member's_sign": {"agree": 1, "disagree": 1}, "on_each_pair's_order": {"agree": 1, "disagree": 0}, "mean_difference": -2.08, "mean_absolute_difference_as_percent_of_the_mean_size": 110.4, "mean_absolute_difference_in_changes_between_members_as_percent_of_their_mean_size": 45.8}}}, {"quantity": "the energy of the whole removal from the bulk crystal, in eV", "methods_and_checks": ["A model of a step in thermal atomic layer etching. Materials and reagents are varied systematically, so this pair needn't be a known or workable etch. Each value is the energy of its equation's right side less the left, so a large positive one is a very unfavourable step. What isn't in square brackets is a gas. Each gas is the one written molecule, though some would condense or form dimers, as those of Al and Ga do strongly. Plane-wave PAW DFT, with no zero-point terms. Learned potentials proposed the structures, r²SCAN+rVV10 converged them, and any other method is a single point on those. RPBE has no dispersion term, so can put a state that dispersion binds, as it does a large adsorbed molecule, far too high. This sort of step hasn't been checked against measurements on surfaces. With two or more ligands on the atom, one search alone can miss a far lower form. "], "members": [{"member": "1", "note": "[Hf's share of the crystal] + N₂H₄ → HfF₄(N₂H₄).", "r²SCAN+rVV10": 1.56, "HSE06-D3(BJ)": 1.35, "rev-vdW-DF2": 0.98, "RPBE": -0.19, "ωB97M-V": 1.66}, {"member": "2", "note": "[Hf's share of the crystal] + 2 N₂H₄ → HfF₄(N₂H₄)₂.", "r²SCAN+rVV10": 0.36, "HSE06-D3(BJ)": 0.23, "rev-vdW-DF2": -0.09, "RPBE": -0.84, "ωB97M-V": 0.46}], "agreement": {"margin": 0.03, "all methods but RPBE": {"on_each_member's_sign": {"agree": 1, "disagree": 1}, "on_each_pair's_order": {"agree": 1, "disagree": 0}}, "all methods": {"on_each_member's_sign": {"agree": 0, "disagree": 2}, "on_each_pair's_order": {"agree": 1, "disagree": 0}}, "HSE06-D3(BJ) against r²SCAN+rVV10": {"on_each_member's_sign": {"agree": 2, "disagree": 0}, "on_each_pair's_order": {"agree": 1, "disagree": 0}, "mean_difference": -0.17, "mean_absolute_difference_as_percent_of_the_mean_size": 17.7, "mean_absolute_difference_in_changes_between_members_as_percent_of_their_mean_size": 6.7}, "rev-vdW-DF2 against r²SCAN+rVV10": {"on_each_member's_sign": {"agree": 1, "disagree": 1}, "on_each_pair's_order": {"agree": 1, "disagree": 0}, "mean_difference": -0.515, "mean_absolute_difference_as_percent_of_the_mean_size": 53.6, "mean_absolute_difference_in_changes_between_members_as_percent_of_their_mean_size": 10.8}, "ωB97M-V against r²SCAN+rVV10": {"on_each_member's_sign": {"agree": 2, "disagree": 0}, "on_each_pair's_order": {"agree": 1, "disagree": 0}, "mean_difference": 0.1, "mean_absolute_difference_as_percent_of_the_mean_size": 10.4, "mean_absolute_difference_in_changes_between_members_as_percent_of_their_mean_size": 0.0}, "RPBE against r²SCAN+rVV10": {"on_each_member's_sign": {"agree": 0, "disagree": 2}, "on_each_pair's_order": {"agree": 1, "disagree": 0}, "mean_difference": -1.48, "mean_absolute_difference_as_percent_of_the_mean_size": 153.6, "mean_absolute_difference_in_changes_between_members_as_percent_of_their_mean_size": 45.8}}}]}